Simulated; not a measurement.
{"formula": "Sr3V2O3S4", "space_group": "P6_3", "property": "orbital make-up of the electronic states", "method": {"name": "r²SCAN, with Löwdin's projections of the states", "program": "our DFT code", "known_error": "In our tests on 61 crystals, our DFT code and VASP agreed within 0.05 eV on a centre and 1 point on a share nine times in ten, but another choice of orbitals often changes a share by 10 to 60% of itself, and typically moves a centre by 0.1 eV, or by 0.3 for an early metal's d and 0.7 for a metal's p."}, "notes": ["Our DFT code projects the states on free atoms' orbitals, made orthogonal by Löwdin's method, and our own script averages over energy, so counts and shares are approximate.", "A shell's centre is the mean energy of the middle 80% of its filled states, over all its element's atoms, and its marks are the means around their 10% and 90% points. Its count includes its share of the bonds, so a formally empty shell has one too.", "What a shell has below the lowest energy that is counted, as in the 2s bands of N, O and F, is left out, so its count can be short.", "Energies are from the valence-band top, and states are counted down to −12 eV. A shell may have gaps between its marks, so its centre is a mean and needn't be a level. Weight in a distant band can pull a mark far out, and the centre too.", "The shares of the highest filled and the lowest empty state are means over any states that are degenerate with them. Those within 0.3 eV can differ, since a flatter band nearby can outweigh that state.", "The rest of the states lies in shells that aren't named, such as most elements' outer s, or in no orbital, as between the atoms. Most metals' empty p shells aren't projected on, so their neighbours' counts and shares take in part of that weight.", "The empty d shell of Sr is projected on for the shares, and not for the counts.", "The d shell of Sr is wide enough to take in part of the neighbours' states, so its weight in the filled states can be too high.", "The remaining notes are on the crystal's structure and ground state.", "r²SCAN can choose the wrong magnetic order, or give one to a crystal that really has none."], "caution": "The crystal's structure or ground state is in some doubt; see the notes after the results.", "structure": {"cell": {"a": 9.676, "c": 5.894}, "sites": [["Sr", "6c", 0.0643, 0.378, 0], ["V", "2a", 0, 0, 0.2733], ["V", "2b", "1/3", "2/3", 0.6319], ["O", "6c", 0.1491, 0.6109, 0.7332], ["S", "2b", "1/3", "2/3", 0.256], ["S", "6c", 0.0357, 0.2198, 0.5238]], "relaxed_in": "r²SCAN", "starting_structure": "a guess, made by putting other elements into another crystal's structure, and relaxing or resizing it with learned potentials"}, "values": {"filled_shells": {"V 3d": {"electrons_per_atom": 3.3, "centre_eV": -3.59, "lower_mark_eV": -5.8, "upper_mark_eV": -0.3}, "O 2p": {"electrons_per_atom": 4.9, "centre_eV": -4.73, "lower_mark_eV": -5.8, "upper_mark_eV": -3.2}, "S 3p": {"electrons_per_atom": 5.0, "centre_eV": -2.85, "lower_mark_eV": -4.3, "upper_mark_eV": -1.4}}, "shares_within_0.3_eV_of_the_valence_band_top_percent": {"V 3d": 69, "S 3p": 24, "Sr 4d": 4, "the rest": 2}, "shares_within_0.3_eV_of_the_conduction_band_bottom_percent": {"V 3d": 71, "S 3p": 22, "Sr 4d": 4, "O 2p": 1, "the rest": 3}, "shares_of_the_highest_filled_state_percent": {"V 3d": 68, "S 3p": 26, "Sr 4d": 4, "the rest": 2}, "shares_of_the_lowest_empty_state_percent": {"V 3d": 71, "S 3p": 21, "Sr 4d": 4, "O 2p": 1, "the rest": 4}, "other_spins_edge_below_the_valence_band_top_eV": 0.78, "other_spins_edge_above_the_conduction_band_bottom_eV": 0.49, "top_and_bottom_have_opposite_spins": false}, "ground_state": {"method": "r²SCAN", "program": "our DFT code", "energy_above_hull_meV_per_atom": 0, "magnetic_order": "ferromagnetic", "kind_of_order_is_decided_in_this_method": false}, "notes_on_the_results": {"notes": ["The remaining notes are on the crystal's structure and ground state.", "The magnetic order is undecided, since the lowest states are too close to rank with confidence.", "A distortion to a lower symmetry shifts atoms by up to 0.01 Å, which is averaged out in the structure that is given.", "Without a U, the gap in r²SCAN of a compound with moments on an open d shell can be several times too narrow."]}, "run_times": {"this_property": ["Our DFT code, r²SCAN single point with density of states, 4 runs (24 atoms, 490-point k-mesh for the density of states, spin-polarised): from 5.6 min (80 k-points) to 6.9 min (175 k-points) on 16 vCPUs (AMD EPYC), summing to 25 min.", "Of these, the runs added for the analysis of the shells (methods run: r²SCAN) used 3.4 vCPU-hours.", "Of these, the runs added for the analysis of the band edges (methods run: r²SCAN) used 3.1 vCPU-hours.", "A calculation may also rest on runs that weren't added for it."]}}